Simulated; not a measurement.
{"material": "P-4m2 CdZnTe₂(100) [zincblende (110)] on Fm-3m LaP(100)", "family": "junctions of semiconductors and insulators", "design": {"substrate": "LaP", "film": "CdZnTe2", "fit": 1}, "method": "One abrupt interface between two stoichiometric slabs in vacuum, at 0 K, with the film strained to the substrate. Indices are on the axes of each space group's standard setting. Each crystal was relaxed beforehand in r²SCAN+rVV10 in VASP. The learned potential PET-MAD ranked its faces and endings, and with D3 chose the arrangement, and but for magnetic metals and some other magnets set the film's thinning and inner displacements and each slab's far face, which DFT holds as they are. r²SCAN+rVV10 in our DFT code (PAW, 480 eV, dipole correction) relaxed up to 6 Å on each side of the interface, and the same atoms of each slab alone, for up to three pairs of endings. The values are those of the pair with the highest work of separation less the cost of its two cuts, which is the potential's less what the bare slabs gain in DFT. Band edges are those of the unstrained bulk crystals in HSE06, plus any spin–orbit shift from r²SCAN in VASP, lined up by the atoms' potentials in each slab's middle, and followed to the interface along any field there.", "check_against_measurements": {"summary": "The valence offsets were compared with published measurements on 103 pairs, whatever face was measured, and the conduction offsets on 40, many of them derived from measured gaps. They were 0.91 and 0.93 eV off (root mean square). Half of the valence offsets were within 0.38 eV, but 19 missed by over 1 eV, and the worst by 3.9 eV. Sorted afterwards, those with a face that is said to be made neutral by a partly filled plane, or with a warning of a field, did no better than predicting no change, and those with a gap of over 6 eV were about 1.2 eV off. The work and the dipole are unchecked. About a fifth of the library was added after this comparison: most of its magnets, ordered alloys and semimetals, every crystal of over 24 atoms, and those with Pr, Nd or a noble gas.", "properties": {"valence offset": {"bar": "missed, with a mean error in a change of 0.92 eV, against a bar of 0.35 and 1.76 for predicting no change", "least_change_taken_as_resolved": "0.95 eV"}, "conduction offset": {"bar": "missed, with a mean error in a change of 0.70 eV, against a bar of 0.35 and 1.42 for predicting no change", "least_change_taken_as_resolved": "0.95 eV"}}}, "known_limit": "Our DFT code often warns that a k-mesh, which is shifted off Γ, lacks the crystal's symmetry. For 107 bulk crystals with that warning, the HSE06 gaps were within 0.1 eV of VASP's. Its effect on the slabs is untested.", "warnings": ["Under this face, CdZnTe₂'s ordered cell has planes with unlike shares of Cd and Zn, where a random alloy's are alike. So its bare levels and the values belong to this ordering and ending, and needn't be the alloy's.", "CdZnTe₂ is a small ordered cell, which stands for a crystal whose mixed atoms are usually disordered. Its gap and band edges may differ from a random one's by a few tenths of an eV.", "Nothing tests how far the two crystals would react in time, or whether this interface could be grown. Other faces, endings or oxygen contents can give very different values."], "caution": "Some of these results are doubtful; see the notes after them.", "substrate": {"formula": "LaP", "space_group": "Fm-3m", "lattice_lengths_A": [6.05, 6.05, 6.05], "face": "(100)", "cells_in_the_ending": 1, "outer_planes_before_relaxing": "LaP, LaP at 3.0 Å", "on_the_relaxed_bare_face": "each element's outermost atom lies at a depth of 0.0 Å for P and 0.0 Å for La", "hse06_gap_eV": 0.07, "r2scan_rvv10_gap_without_spin_orbit_coupling_eV": 0.05, "spin_orbit_coupling_included": true, "bare_ionisation_energy_eV": 3.97, "bare_electron_affinity_eV": 3.9}, "film": {"formula": "CdZnTe2", "space_group": "P-4m2", "lattice_lengths_A": [4.431, 4.431, 6.381], "face": "(100)", "cells_in_the_ending": 1, "outer_planes_before_relaxing": "CdTe, ZnTe at 2.2 Å", "on_the_relaxed_bare_face": "each element's outermost atom lies at a depth of 0.0 Å for Te, 0.8 Å for Cd and 2.3 Å for Zn", "note": "The lattice lengths are the unstrained crystal's, and the bare levels the strained film's.", "hse06_gap_eV": 1.53, "r2scan_rvv10_gap_without_spin_orbit_coupling_eV": 1.36, "spin_orbit_coupling_included": true, "bare_ionisation_energy_eV": 5.32, "bare_electron_affinity_eV": 3.79}, "fit": "2 cells of CdZnTe₂(100) on 3 of LaP(100), with [010] along [011], in 54.9 Å² and 88 atoms; the film is strained by +0.6% and −3.5% in the plane and +0.9% along its normal", "values": {"valence_offset_eV": -0.0, "conduction_offset_eV": 1.45, "work_of_separation_J_per_m2": 0.76, "shortest_distance_across_A": 2.59, "interface_dipole_eV": 1.34, "alignment": "between types I and II, as the two valence edges are nearly level"}, "standard_errors": {}, "definitions": {"valence_offset_eV": "The film's valence edge less the substrate's.", "conduction_offset_eV": "The film's conduction edge less the substrate's.", "work_of_separation_J_per_m2": "The energy to part the interface into two relaxed slabs, with the film still strained.", "shortest_distance_across_A": "The shortest distance between an atom of the substrate and one of the film.", "interface_dipole_eV": "How far joining raises the film's levels against the substrate's, from where a common vacuum level puts them."}, "search": ["the learned potential PET-MAD, with D3's dispersion, relaxed 32 placings of 2 pairs of endings, and has a work of separation of 0.80 J/m² for this one", "LaP ends, before relaxing and in one cell of its face, in LaP, LaP at 3.0 Å", "CdZnTe₂ ends, before relaxing and in one cell of its face, in CdTe, ZnTe at 2.2 Å", "CdZnTe₂'s indices are on its ordered cell's axes, and its (100) is the (110) face of its parent zincblende"], "other_endings": ["in the same DFT with CdZnTe₂ ending in ZnTe, CdTe at 2.2 Å, which ranks 0.18 J/m² behind: valence offset +0.15 eV, conduction offset +1.60 eV, dipole +1.57 eV and work of separation 0.58 J/m², with a bare ionisation energy of 5.40 eV for CdZnTe₂ and Zn–P nearest across (its joined cell's furthest atom, of Zn, moved 0.63 Å)"], "bonding": "shortest distance across 2.59 Å (Cd–P, the film's atom first); contacts within 1.17 times their covalent radii and 0.7 Å of both atoms' shortest: Cd–P 3.6 per nm² at 2.59–2.67 Å, Te–La 3.6 per nm² at 3.12–3.17 Å", "structure": {"cell_A": [[4.278, 0.0, 0.0], [0.0, 12.833, 0.0], [0.0, 0.0, 57.6]], "symbols": "La P La P La P La P La P La P La P La P La P La P La P La P La P La P La P La P La P La P La P La P La P La P La P La P Zn Te Cd Te Zn Te Cd Te Zn Te Cd Te Zn Te Cd Te Zn Te Cd Te Zn Te Cd Te Zn Te Cd Te Zn Te Cd Te Zn Te Cd Te Zn Te Cd Te", "substrate_atoms": 48, "positions_from_the_learned_potential_A": [[2.14, 2.15, 6.78], [4.28, 0.01, 6.73], [0.0, 0.01, 9.72], [2.13, 2.14, 9.69], [2.14, 2.14, 12.7], [0.0, 0.0, 12.7], [0.0, 0.0, 15.72], [2.14, 2.14, 15.72], [2.14, 2.14, 18.75], [0.0, 0.0, 18.75], [0.0, 0.0, 21.77], [2.14, 2.14, 21.77], [2.14, 2.14, 24.77], [4.28, 0.0, 24.84], [0.01, 12.83, 27.84], [2.14, 2.17, 27.91], [2.14, 6.43, 6.78], [4.28, 4.29, 6.73], [0.0, 4.29, 9.72], [2.13, 6.42, 9.69], [2.14, 6.42, 12.7], [0.0, 4.28, 12.7], [0.0, 4.28, 15.72], [2.14, 6.42, 15.72], [2.14, 6.42, 18.75], [0.0, 4.28, 18.75], [0.0, 4.28, 21.77], [2.14, 6.42, 21.77], [2.14, 6.41, 24.71], [4.27, 4.25, 24.73], [0.0, 4.35, 27.68], [2.14, 6.44, 27.59], [2.14, 10.71, 6.78], [4.28, 8.56, 6.73], [0.0, 8.56, 9.72], [2.13, 10.7, 9.69], [2.14, 10.69, 12.7], [4.28, 8.56, 12.7], [4.28, 8.56, 15.72], [2.14, 10.69, 15.72], [2.14, 10.69, 18.75], [4.28, 8.56, 18.75], [4.28, 8.56, 21.77], [2.14, 10.69, 21.77], [2.14, 10.68, 24.77], [4.28, 8.56, 24.78], [0.0, 8.42, 27.72], [2.14, 10.58, 27.72], [4.27, 7.41, 50.04], [2.14, 8.58, 50.87], [2.14, 10.09, 48.51], [0.0, 5.5, 48.31], [0.01, 7.0, 46.15], [2.14, 8.52, 46.15], [2.14, 10.2, 43.91], [0.0, 5.58, 43.92], [0.01, 7.0, 41.68], [2.14, 8.52, 41.68], [2.14, 10.2, 39.45], [0.0, 5.58, 39.45], [0.01, 7.0, 37.21], [2.14, 8.52, 37.21], [2.15, 10.0, 34.8], [0.0, 5.64, 34.98], [0.0, 6.92, 32.65], [2.14, 8.46, 32.4], [2.12, 10.43, 30.3], [4.28, 5.13, 30.72], [4.27, 0.99, 50.04], [2.14, 2.16, 50.87], [2.14, 3.68, 48.51], [0.0, 11.91, 48.31], [0.01, 0.59, 46.15], [2.14, 2.1, 46.15], [2.14, 3.79, 43.91], [0.0, 11.99, 43.92], [0.01, 0.59, 41.68], [2.14, 2.1, 41.68], [2.14, 3.79, 39.45], [0.0, 11.99, 39.45], [0.01, 0.59, 37.21], [2.14, 2.1, 37.21], [2.14, 3.86, 35.0], [0.0, 11.8, 35.14], [0.0, 0.6, 33.16], [2.14, 2.06, 32.89], [2.14, 3.24, 30.34], [4.26, 12.1, 30.93]], "relaxed_positions_A": [[2.14, 2.15, 6.78], [4.28, 0.01, 6.73], [0.0, 0.01, 9.72], [2.13, 2.14, 9.69], [2.14, 2.14, 12.7], [0.0, 0.0, 12.7], [0.0, 0.0, 15.72], [2.14, 2.14, 15.72], [2.14, 2.14, 18.75], [0.0, 0.0, 18.75], [0.0, 0.0, 21.77], [2.14, 2.14, 21.77], [2.14, 2.14, 24.82], [4.28, 0.01, 24.85], [0.0, 12.81, 27.9], [2.14, 2.18, 27.92], [2.14, 6.43, 6.78], [4.28, 4.29, 6.73], [0.0, 4.29, 9.72], [2.13, 6.42, 9.69], [2.14, 6.42, 12.7], [0.0, 4.28, 12.7], [0.0, 4.28, 15.72], [2.14, 6.42, 15.72], [2.14, 6.42, 18.75], [0.0, 4.28, 18.75], [0.0, 4.28, 21.77], [2.14, 6.42, 21.77], [2.14, 6.41, 24.73], [4.28, 4.25, 24.75], [0.0, 4.37, 27.73], [2.14, 6.46, 27.58], [2.14, 10.71, 6.78], [4.28, 8.56, 6.73], [0.0, 8.56, 9.72], [2.13, 10.7, 9.69], [2.14, 10.69, 12.7], [4.28, 8.56, 12.7], [4.28, 8.56, 15.72], [2.14, 10.69, 15.72], [2.14, 10.69, 18.75], [4.28, 8.56, 18.75], [4.28, 8.56, 21.77], [2.14, 10.69, 21.77], [2.14, 10.69, 24.81], [4.28, 8.57, 24.79], [0.0, 8.43, 27.77], [2.14, 10.58, 27.75], [4.27, 7.41, 50.08], [2.13, 8.59, 50.92], [2.14, 10.1, 48.55], [0.0, 5.5, 48.35], [0.0, 7.01, 46.19], [2.14, 8.53, 46.19], [2.14, 10.21, 43.96], [0.0, 5.58, 43.96], [0.0, 7.01, 41.72], [2.14, 8.53, 41.72], [2.14, 10.21, 39.49], [0.0, 5.58, 39.49], [0.0, 7.01, 37.25], [2.14, 8.53, 37.25], [2.14, 10.0, 34.83], [0.0, 5.64, 35.02], [0.0, 6.91, 32.7], [2.14, 8.45, 32.43], [2.13, 10.45, 30.33], [4.28, 5.12, 30.76], [4.27, 1.0, 50.08], [2.13, 2.17, 50.92], [2.14, 3.68, 48.55], [0.0, 11.92, 48.35], [0.0, 0.6, 46.19], [2.14, 2.11, 46.19], [2.14, 3.79, 43.96], [0.0, 12.0, 43.96], [0.0, 0.6, 41.72], [2.14, 2.11, 41.72], [2.14, 3.79, 39.49], [0.0, 12.0, 39.49], [0.0, 0.6, 37.25], [2.14, 2.11, 37.25], [2.14, 3.86, 35.04], [0.0, 11.79, 35.19], [0.0, 0.6, 33.22], [2.14, 2.05, 32.93], [2.14, 3.22, 30.38], [4.27, 12.11, 30.99]], "largest_force_eV_per_A": 0.056}, "notes_on_the_results": {"warnings": ["r²SCAN all but closes LaP's gap, so its edges are less sure."]}, "run_times": ["structure search with the learned potential PET-MAD and D3 (88 atoms): 131 s on 16 vCPUs (AMD EPYC).", "r²SCAN+rVV10 potentials and edges of a bulk crystal in our DFT code, 2 runs (2 to 4 atoms): 5 s each on 16 vCPUs (AMD EPYC).", "HSE06 band edges of a bulk crystal in our DFT code, 2 runs (2 to 4 atoms): 6 to 8 s each on 16 vCPUs (AMD EPYC).", "r²SCAN+rVV10 relaxation of a slab in our DFT code, 5 runs (40 to 88 atoms): 30 to 493 s each on 16 vCPUs (AMD EPYC, Intel Xeon).", "r²SCAN+rVV10 single point of a slab in our DFT code, 5 runs (40 to 88 atoms): 27 to 265 s each on 16 vCPUs (AMD EPYC, Intel Xeon)."]}